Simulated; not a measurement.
{"property": "binding of a point defect to a dislocation", "host": "Cu", "host_structure": "fcc", "dislocation": "1/2⟨110⟩ 60° dislocation", "burgers_vector": "1/2⟨110⟩, 2.52 Å long", "line": "⟨110⟩", "glide_plane": "{111}", "defect": "V in place of Cu", "series": ["Substitutes for Cu, and its vacancy, at the 1/2⟨110⟩ 60° dislocation in Cu, by defect", "V in place of Cu at the dislocations of Cu, by dislocation", "Substitutional V at the 1/2⟨110⟩ 60° dislocation in fcc elements, by host"], "definition": "The defect's energy in the perfect crystal less that at its best place found at the core, each over the same cell without it, so that a positive value means attraction. The defect is defined by the atoms added and removed, and may take any shape.", "cell": "A periodic cell of 630 atoms, 7.6 Å long along the line, has two straight dislocations of opposite sign. Each lies 22 Å from the nearest other, and the cell was strained to cancel its mean normal stresses across the line, which leaves shear stresses of up to 0.9 GPa. Like dislocations repeat every 38 Å on a glide plane, which makes a split or spread core narrower than a lone one. One dislocation takes the defect.", "method": "Plane-wave PAW DFT in our DFT code, at 0 K, with no vibrations or spin–orbit coupling. Every run has a cutoff of 330 eV (the middle of its fade, and below the program's default for many elements), with our DFT code's larger frozen core for Cu, and Gaussian smearing of 0.25 eV. PBEsol relaxed the structures, at its own lattice. The values in r²SCAN and RPBE are single points on those, scaled to each one's own volume. Each supercell's energy follows our DFT code's search for lower electronic states, magnetic ones included. The reference is a perfect supercell of 243 atoms with the same length along the line. Forces are under 0.02 eV/Å, with the atoms over 10 Å across the line from the defect held, on a 1×1×2 k-mesh that is shifted by a quarter step. Half-shifted meshes of 2×2×7 and 3×3×8 in the two cells, run from the same moments with no new search, change PBEsol's binding by -0.02 eV, which is added to each method's value. They also decide between places within 0.08 eV.", "search": "At the core the learned potential PET-OMat made 42 relaxations, from unlike sites and from random leaps. DFT relaxed 5 structures: the lowest of those and some sites picked for their strain or bonding. The perfect crystal was searched likewise, with 1 in DFT.", "known_errors": "This kind of calculation narrowly missed its check against measurements. r²SCAN gave 9 of 13 bindings within a factor of 1.5 (median error 18%), while H in Al, N in Fe, O in Ta and Ag in Al were 36 to 70% too weak. Differences between like cases had 13 of 16 signs right, but a median error of 53%, where 50% was allowed. That covers only the hosts Al, Fe, Ni, Cu, Ag, Ta and W. In a test with embedded-atom potentials, this cell bound a vacancy 15% more strongly in Al and 26% more strongly in Cu than a cell over twice as wide. In 5 DFT repeats, a line at least half as long again changed the binding by 0.015 eV (3%) on average. In 11 random cases, a search twice as wide and from another seed changed none by over 0.03 eV (3%). On nine bindings in Al, Cu, Mo and W, eight of them in smaller cells, r²SCAN in VASP differed by 0.012 eV (2%) on average, and by at most 0.035 eV (9%). On 27 in Al, Nb and Ta it differed by 0.029 eV (4%) on average, and most for Fe, whose moments differed too: by 0.12 eV (14%) in Ta, and by 0.23 eV in Nb, where our DFT code found no binding. In 58 tests of r²SCAN, PBEsol and RPBE on small cells, these settings gave forces within 0.5% of those at 600 eV with the default cores.", "binding_energy_eV": {"PBEsol": 0.12, "r²SCAN": 0.17, "RPBE": 0.11}, "agreement": "All find attraction. They span 0.06 eV, or 45% of their mean size.", "by_place": {"about": "PBEsol's binding at each unlike place that it relaxed, on the relaxations' mesh, plus the finer meshes' change of the best place's binding. So the other rows can be 0.1 eV off.", "columns": ["x from the core's middle (Å)", "y", "the clean site's volume (% over the crystal's)", "nearest atoms", "binding (eV)"], "rows": [[-3.2, 1.2, 5.9, "13 Cu at 2.48–2.92 Å", 0.12], [-5.5, 1.3, 5.1, "13 Cu at 2.48–3.05 Å", 0.11], [1.4, 1.3, 3.5, "12 Cu at 2.49–2.67 Å", 0.07], [15.7, -0.4, -0.2, "12 Cu at 2.52–2.55 Å", 0.01, "between the dislocations"], [-3.3, -0.8, -2.9, "11 Cu at 2.43–2.59 Å", -0.18]]}, "structures_in_PBEsol": {"about": "Of the main states. Atoms are given in Å from the guest, with z along the line, and at the core y normal to {111}. The crystal's nearest neighbours are 2.52 Å apart. A Löwdin charge depends on its basis, and suits only a comparison of the two places.", "clean_core": {"atoms_unlike_the_crystal's_by_common_neighbour_analysis_in_2.52_ang_of_line": {"hcp": 6, "other": 5}}, "at_the_core": {"ang_from_the_core's_middle": 3.5, "side": "away from the extra half-plane (stretched)", "clean_site's_Voronoi_volume_percent_over_the_crystal's": 5.9, "nearest_atoms": "13 Cu at 2.48–2.92 Å", "ang_off_its_site": 0.03, "host_atoms_that_moved_over_0.3_bonds": 0, "Lowdin_charge_e": -0.05, "moment_added_to_the_cell_muB": 2.2, "guest's_Hirshfeld_moment_muB": 1.62, "atoms": ["V 0.00 0.00 0.00", "Cu -0.08 -2.15 1.24", "Cu -0.08 -2.14 -1.32", "Cu -0.01 0.01 -2.53", "Cu -0.01 0.01 2.53", "Cu -0.79 2.09 -1.19", "Cu 1.51 2.06 0.11", "Cu -0.79 2.08 1.35", "Cu -2.35 0.10 -1.27", "Cu -2.35 0.10 1.27", "Cu 2.36 0.03 -1.25", "Cu 2.36 0.03 1.27", "Cu 1.96 -2.07 -0.05", "Cu -2.13 -2.01 -0.04", "Cu 1.48 2.03 -2.41", "Cu 1.49 2.03 2.62", "Cu -3.06 2.15 0.07"]}, "in_the_perfect_crystal": {"nearest_atoms": "12 Cu at 2.53–2.54 Å", "ang_off_its_site": 0.0, "host_atoms_that_moved_over_0.3_bonds": 0, "Lowdin_charge_e": -0.11, "moment_added_to_the_cell_muB": 1.8, "guest's_Hirshfeld_moment_muB": 1.29, "atoms": ["V 0.00 0.00 0.00", "Cu 0.00 0.00 -2.53", "Cu 0.00 0.00 2.53", "Cu -2.20 0.00 -1.27", "Cu 2.20 0.00 1.27", "Cu 1.47 2.07 0.00", "Cu -1.46 -2.08 0.00", "Cu -2.20 0.00 1.27", "Cu 2.20 0.00 -1.27", "Cu -0.73 2.08 1.27", "Cu 0.73 -2.08 -1.27", "Cu -0.73 2.08 -1.27", "Cu 0.73 -2.08 1.27", "Cu 1.45 2.05 2.52", "Cu -1.45 -2.06 -2.52", "Cu -2.91 2.06 0.00", "Cu 1.45 2.05 -2.52", "Cu -1.45 -2.05 2.52", "Cu 2.91 -2.06 0.00"]}}, "run_times": ["PBEsol relaxation of the host alone in the dipole's cell, with a search for lower electronic states, in our DFT code (630 atoms): 127 s on one H100.", "a search of a defect's sites and shapes, with the learned potential PET-OMat, 2 runs (243 to 630 atoms): 41 to 68 s each on 16 vCPUs (Intel Xeon).", "PBEsol relaxation of the defect in the dipole's cell, with a search for lower electronic states, in our DFT code, 5 runs (630 atoms): 117 to 133 s each on one H100.", "PBEsol single point of the host alone in the dipole's cell, on a finer mesh, in our DFT code (630 atoms): 63 s on one H100.", "PBEsol single point of the defect in the dipole's cell, on a finer mesh, in our DFT code, 3 runs (630 atoms): 226 to 263 s each on one H100.", "r²SCAN single point of the defect in the dipole's cell, with a search for lower electronic states, in our DFT code (630 atoms): 119 s on one H100.", "r²SCAN single point of the host alone in the dipole's cell, with a search for lower electronic states, in our DFT code (630 atoms): 168 s on one H200.", "RPBE single point of the defect in the dipole's cell, with a search for lower electronic states, in our DFT code (630 atoms): 91 s on one H100.", "RPBE single point of the host alone in the dipole's cell, with a search for lower electronic states, in our DFT code (630 atoms): 108 s on one H200.", "PBEsol relaxation of the host alone in the perfect supercell, with a search for lower electronic states, in our DFT code (243 atoms): 452 s on 16 vCPUs (AMD EPYC).", "PBEsol relaxation of the defect in the perfect supercell, with a search for lower electronic states, in our DFT code (243 atoms): 821 s on 16 vCPUs (Intel Xeon).", "PBEsol single point of the host alone in the perfect supercell, on a finer mesh, in our DFT code (243 atoms): 25 s on one H100.", "PBEsol single point of the defect in the perfect supercell, on a finer mesh, in our DFT code (243 atoms): 57 s on one H100.", "r²SCAN single point of the defect in the perfect supercell, with a search for lower electronic states, in our DFT code (243 atoms): 565 s on 16 vCPUs (AMD EPYC).", "r²SCAN single point of the host alone in the perfect supercell, with a search for lower electronic states, in our DFT code (243 atoms): 711 s on 16 vCPUs (AMD EPYC).", "RPBE single point of the defect in the perfect supercell, with a search for lower electronic states, in our DFT code (243 atoms): 510 s on 16 vCPUs (AMD EPYC).", "RPBE single point of the host alone in the perfect supercell, with a search for lower electronic states, in our DFT code (243 atoms): 420 s on 16 vCPUs (AMD EPYC)."]}